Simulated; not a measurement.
{"material": "Pnma GeS(100) on P3₁21 Te(10-10)", "family": "junctions of semiconductors and insulators", "design": {"substrate": "Te", "film": "GeS", "fit": 1}, "method": "One abrupt interface between two stoichiometric slabs in vacuum, at 0 K, with the film strained to the substrate. Indices are on the axes of each space group's standard setting. Each crystal was relaxed beforehand in r²SCAN+rVV10 in VASP. The learned potential PET-MAD ranked its faces and endings, and with D3 chose the arrangement, and but for magnetic metals and some other magnets set the film's thinning and inner displacements and each slab's far face, which DFT holds as they are. r²SCAN+rVV10 in our DFT code (PAW, 480 eV, dipole correction) relaxed up to 6 Å on each side of the interface, and the same atoms of each slab alone, for up to three pairs of endings. The values are those of the pair with the highest work of separation less the cost of its two cuts, which is the potential's less what the bare slabs gain in DFT. Band edges are those of the unstrained bulk crystals in HSE06, plus any spin–orbit shift from r²SCAN in VASP, lined up by the atoms' potentials in each slab's middle, and followed to the interface along any field there.", "check_against_measurements": {"summary": "The valence offsets were compared with published measurements on 103 pairs, whatever face was measured, and the conduction offsets on 40, many of them derived from measured gaps. They were 0.91 and 0.93 eV off (root mean square). Half of the valence offsets were within 0.38 eV, but 19 missed by over 1 eV, and the worst by 3.9 eV. Sorted afterwards, those with a face that is said to be made neutral by a partly filled plane, or with a warning of a field, did no better than predicting no change, and those with a gap of over 6 eV were about 1.2 eV off. The work and the dipole are unchecked. About a fifth of the library was added after this comparison: most of its magnets, ordered alloys and semimetals, every crystal of over 24 atoms, and those with Pr, Nd or a noble gas.", "properties": {"valence offset": {"bar": "missed, with a mean error in a change of 0.92 eV, against a bar of 0.35 and 1.76 for predicting no change", "least_change_taken_as_resolved": "0.95 eV"}, "conduction offset": {"bar": "missed, with a mean error in a change of 0.70 eV, against a bar of 0.35 and 1.42 for predicting no change", "least_change_taken_as_resolved": "0.95 eV"}}}, "warnings": ["Nothing tests how far the two crystals would react in time, or whether this interface could be grown. Other faces, endings or oxygen contents can give very different values."], "substrate": {"formula": "Te", "space_group": "P3_121", "lattice_lengths_A": [4.467, 4.467, 5.95], "face": "(10-10)", "cells_in_the_ending": 1, "outer_planes_before_relaxing": "Te, Te at 1.0 Å, Te at 2.1 Å", "hse06_gap_eV": 0.41, "r2scan_rvv10_gap_without_spin_orbit_coupling_eV": 0.34, "spin_orbit_coupling_included": true, "bare_ionisation_energy_eV": 4.7, "bare_electron_affinity_eV": 4.29}, "film": {"formula": "GeS", "space_group": "Pnma", "lattice_lengths_A": [10.519, 3.602, 4.409], "face": "(100)", "cells_in_the_ending": 1, "outer_planes_before_relaxing": "GeS, GeS at 2.5 Å", "on_the_relaxed_bare_face": "each element's outermost atom lies at a depth of 0.0 Å for Ge and 0.3 Å for S", "note": "The lattice lengths are the unstrained crystal's, and the bare levels the strained film's.", "hse06_gap_eV": 1.69, "r2scan_rvv10_gap_without_spin_orbit_coupling_eV": 1.3, "spin_orbit_coupling_included": true, "bare_ionisation_energy_eV": 5.17, "bare_electron_affinity_eV": 3.49}, "fit": "5 cells of GeS(100) on 3 of Te(10-10), with [001] along [1-210], in 79.7 Å² and 154 atoms; the film is strained by +1.3% and −0.9% in the plane and +0.1% along its normal", "values": {"valence_offset_eV": -0.46, "conduction_offset_eV": 0.81, "work_of_separation_J_per_m2": 0.32, "shortest_distance_across_A": 3.43, "interface_dipole_eV": 0.01, "alignment": "straddling (type I), with the lower conduction edge in Te and the higher valence edge in Te"}, "standard_errors": {}, "definitions": {"valence_offset_eV": "The film's valence edge less the substrate's.", "conduction_offset_eV": "The film's conduction edge less the substrate's.", "work_of_separation_J_per_m2": "The energy to part the interface into two relaxed slabs, with the film still strained.", "shortest_distance_across_A": "The shortest distance between an atom of the substrate and one of the film.", "interface_dipole_eV": "How far joining raises the film's levels against the substrate's, from where a common vacuum level puts them."}, "search": ["the learned potential PET-MAD, with D3's dispersion, relaxed 32 placings, and has a work of separation of 0.29 J/m² for this one", "Te ends, before relaxing and in one cell of its face, in Te, Te at 1.0 Å, Te at 2.1 Å", "GeS ends, before relaxing and in one cell of its face, in GeS, GeS at 2.5 Å"], "other_endings": [], "bonding": "shortest distance across 3.43 Å (S–Te, the film's atom first); contacts within 1.17 times their covalent radii and 0.7 Å of both atoms' shortest: none", "structure": {"cell_A": [[4.467, 0.0, 0.0], [0.0, 17.851, 0.0], [0.0, 0.0, 61.44]], "symbols": "Te Te Te Te Te Te Te Te Te Te Te Te Te Te Te Te Te Te Te Te Te Te Te Te Te Te Te Te Te Te Te Te Te Te Te Te Te Te Te Te Te Te Te Te Te Te Te Te Te Te Te Te Te Te Ge S S Ge Ge S S Ge Ge S S Ge Ge S S Ge Ge S S Ge Ge S S Ge Ge S S Ge Ge S S Ge Ge S S Ge Ge S S Ge Ge S S Ge Ge S S Ge Ge S S Ge Ge S S Ge Ge S S Ge Ge S S Ge Ge S S Ge Ge S S Ge Ge S S Ge Ge S S Ge Ge S S Ge Ge S S Ge Ge S S Ge Ge S S Ge Ge S S Ge", "substrate_atoms": 54, "positions_from_the_learned_potential_A": [[2.75, 17.74, 6.54], [1.07, 1.9, 7.45], [2.82, 3.88, 8.56], [0.57, 17.84, 10.46], [3.28, 1.98, 11.47], [0.59, 3.97, 12.5], [2.83, 0.0, 14.31], [1.05, 1.98, 15.34], [2.83, 3.97, 16.36], [0.59, 0.0, 18.18], [3.28, 1.98, 19.21], [0.59, 3.97, 20.23], [2.83, 0.0, 22.05], [1.05, 1.98, 23.07], [2.8, 3.99, 24.09], [0.56, 0.08, 25.93], [3.26, 2.02, 27.05], [0.48, 4.02, 28.02], [2.75, 5.84, 6.54], [1.07, 7.85, 7.45], [2.82, 9.83, 8.56], [0.57, 5.94, 10.46], [3.28, 7.93, 11.47], [0.59, 9.92, 12.5], [2.83, 5.95, 14.31], [1.05, 7.93, 15.34], [2.83, 9.92, 16.36], [0.59, 5.95, 18.18], [3.28, 7.93, 19.21], [0.59, 9.92, 20.23], [2.83, 5.95, 22.05], [1.05, 7.93, 23.07], [2.81, 9.92, 24.09], [0.57, 6.04, 26.05], [3.33, 8.03, 27.14], [0.52, 10.1, 28.04], [2.75, 11.79, 6.54], [1.07, 13.8, 7.45], [2.82, 15.78, 8.56], [0.57, 11.89, 10.46], [3.28, 13.88, 11.47], [0.59, 15.87, 12.5], [2.83, 11.9, 14.31], [1.05, 13.88, 15.34], [2.83, 15.87, 16.36], [0.59, 11.9, 18.18], [3.28, 13.88, 19.21], [0.59, 15.87, 20.23], [2.83, 11.9, 22.05], [1.05, 13.88, 23.07], [2.81, 15.88, 24.08], [0.59, 11.98, 25.95], [3.31, 13.95, 27.04], [0.53, 15.98, 27.95], [0.5, 5.77, 54.9], [2.11, 3.99, 54.59], [4.36, 5.77, 52.57], [2.75, 3.99, 52.26], [1.68, 5.77, 49.54], [0.08, 3.98, 49.25], [2.31, 5.77, 47.18], [3.92, 3.98, 46.89], [0.6, 5.8, 44.28], [2.2, 4.02, 43.98], [4.44, 5.8, 41.92], [2.83, 4.02, 41.62], [1.68, 5.77, 39.01], [0.08, 3.98, 38.72], [2.31, 5.77, 36.65], [3.92, 3.98, 36.36], [0.53, 5.77, 33.66], [2.14, 3.99, 33.33], [4.37, 5.79, 31.32], [2.78, 4.01, 30.97], [0.5, 9.34, 54.9], [2.11, 7.56, 54.59], [4.36, 9.34, 52.57], [2.75, 7.56, 52.26], [1.68, 9.34, 49.54], [0.08, 7.55, 49.25], [2.31, 9.34, 47.18], [3.92, 7.55, 46.89], [0.6, 9.37, 44.28], [2.2, 7.59, 43.98], [4.44, 9.37, 41.92], [2.83, 7.59, 41.62], [1.68, 9.34, 39.01], [0.08, 7.55, 38.72], [2.31, 9.34, 36.65], [3.92, 7.55, 36.36], [0.54, 9.35, 33.66], [2.13, 7.56, 33.37], [4.35, 9.32, 31.33], [2.73, 7.55, 31.0], [0.5, 12.91, 54.9], [2.11, 11.13, 54.59], [4.36, 12.91, 52.57], [2.75, 11.13, 52.26], [1.68, 12.91, 49.54], [0.08, 11.12, 49.25], [2.31, 12.91, 47.18], [3.92, 11.12, 46.89], [0.6, 12.94, 44.28], [2.2, 11.16, 43.98], [4.44, 12.94, 41.92], [2.83, 11.16, 41.62], [1.68, 12.91, 39.01], [0.08, 11.12, 38.72], [2.31, 12.91, 36.65], [3.92, 11.12, 36.36], [0.52, 12.91, 33.6], [2.13, 11.13, 33.31], [4.37, 12.92, 31.25], [2.77, 11.12, 30.95], [0.5, 16.48, 54.9], [2.11, 14.7, 54.59], [4.36, 16.48, 52.57], [2.75, 14.7, 52.26], [1.68, 16.48, 49.54], [0.08, 14.7, 49.25], [2.31, 16.48, 47.18], [3.92, 14.69, 46.89], [0.6, 16.51, 44.28], [2.2, 14.73, 43.98], [4.44, 16.51, 41.92], [2.83, 14.73, 41.62], [1.68, 16.48, 39.01], [0.08, 14.7, 38.72], [2.31, 16.48, 36.65], [3.92, 14.69, 36.36], [0.55, 16.49, 33.7], [2.13, 14.69, 33.35], [4.37, 16.49, 31.38], [2.76, 14.72, 31.0], [0.5, 2.2, 54.9], [2.11, 0.42, 54.59], [4.36, 2.2, 52.57], [2.75, 0.42, 52.26], [1.68, 2.2, 49.54], [0.08, 0.41, 49.25], [2.31, 2.2, 47.18], [3.92, 0.41, 46.89], [0.6, 2.23, 44.28], [2.2, 0.45, 43.98], [4.44, 2.23, 41.92], [2.83, 0.45, 41.62], [1.68, 2.2, 39.01], [0.08, 0.41, 38.72], [2.31, 2.2, 36.65], [3.92, 0.41, 36.36], [0.53, 2.22, 33.62], [2.14, 0.43, 33.33], [4.37, 2.2, 31.27], [2.76, 0.4, 30.97]], "relaxed_positions_A": [[2.75, 17.74, 6.54], [1.07, 1.9, 7.45], [2.82, 3.88, 8.56], [0.57, 17.84, 10.46], [3.28, 1.98, 11.47], [0.59, 3.97, 12.5], [2.83, 0.0, 14.31], [1.05, 1.98, 15.34], [2.83, 3.97, 16.36], [0.59, 0.0, 18.18], [3.28, 1.98, 19.21], [0.59, 3.97, 20.23], [2.83, 0.0, 22.05], [1.05, 1.98, 23.07], [2.8, 3.98, 24.1], [0.56, 0.06, 25.92], [3.25, 2.01, 27.01], [0.5, 4.0, 28.0], [2.75, 5.84, 6.54], [1.07, 7.85, 7.45], [2.82, 9.83, 8.56], [0.57, 5.94, 10.46], [3.28, 7.93, 11.47], [0.59, 9.92, 12.5], [2.83, 5.95, 14.31], [1.05, 7.93, 15.34], [2.83, 9.92, 16.36], [0.59, 5.95, 18.18], [3.28, 7.93, 19.21], [0.59, 9.92, 20.23], [2.83, 5.95, 22.05], [1.05, 7.93, 23.07], [2.81, 9.92, 24.09], [0.57, 6.02, 26.04], [3.31, 8.01, 27.11], [0.53, 10.07, 28.03], [2.75, 11.79, 6.54], [1.07, 13.8, 7.45], [2.82, 15.78, 8.56], [0.57, 11.89, 10.46], [3.28, 13.88, 11.47], [0.59, 15.87, 12.5], [2.83, 11.9, 14.31], [1.05, 13.88, 15.34], [2.83, 15.87, 16.36], [0.59, 11.9, 18.18], [3.28, 13.88, 19.21], [0.59, 15.87, 20.23], [2.83, 11.9, 22.05], [1.05, 13.88, 23.07], [2.81, 15.87, 24.1], [0.6, 11.95, 25.95], [3.3, 13.93, 27.01], [0.54, 15.95, 27.93], [0.44, 5.78, 54.84], [2.04, 3.99, 54.52], [4.29, 5.78, 52.5], [2.69, 4.0, 52.2], [1.62, 5.77, 49.48], [0.01, 3.99, 49.18], [2.25, 5.78, 47.11], [3.86, 3.99, 46.82], [0.53, 5.81, 44.21], [2.14, 4.02, 43.91], [4.37, 5.81, 41.85], [2.77, 4.02, 41.55], [1.62, 5.77, 38.94], [0.01, 3.99, 38.65], [2.25, 5.78, 36.58], [3.86, 3.99, 36.29], [0.53, 5.77, 33.64], [2.13, 3.99, 33.32], [4.36, 5.79, 31.29], [2.77, 4.01, 30.97], [0.44, 9.35, 54.84], [2.04, 7.56, 54.52], [4.29, 9.35, 52.5], [2.69, 7.57, 52.2], [1.62, 9.34, 49.48], [0.01, 7.56, 49.18], [2.25, 9.35, 47.11], [3.86, 7.56, 46.82], [0.53, 9.38, 44.21], [2.14, 7.59, 43.91], [4.37, 9.38, 41.85], [2.77, 7.59, 41.55], [1.62, 9.34, 38.94], [0.01, 7.56, 38.65], [2.25, 9.35, 36.58], [3.86, 7.56, 36.29], [0.54, 9.35, 33.65], [2.13, 7.56, 33.35], [4.34, 9.33, 31.31], [2.73, 7.55, 30.99], [0.44, 12.92, 54.84], [2.04, 11.13, 54.52], [4.29, 12.92, 52.5], [2.69, 11.14, 52.2], [1.62, 12.91, 49.48], [0.01, 11.13, 49.18], [2.25, 12.92, 47.11], [3.86, 11.13, 46.82], [0.53, 12.95, 44.21], [2.14, 11.16, 43.91], [4.37, 12.95, 41.85], [2.77, 11.17, 41.55], [1.62, 12.91, 38.94], [0.01, 11.13, 38.65], [2.25, 12.92, 36.58], [3.86, 11.13, 36.29], [0.52, 12.91, 33.59], [2.13, 11.13, 33.3], [4.36, 12.92, 31.23], [2.77, 11.12, 30.95], [0.44, 16.49, 54.84], [2.04, 14.7, 54.52], [4.29, 16.49, 52.5], [2.69, 14.71, 52.2], [1.62, 16.48, 49.48], [0.01, 14.7, 49.18], [2.25, 16.49, 47.11], [3.86, 14.7, 46.82], [0.53, 16.52, 44.21], [2.14, 14.73, 43.91], [4.37, 16.52, 41.85], [2.77, 14.74, 41.55], [1.62, 16.48, 38.94], [0.01, 14.7, 38.65], [2.25, 16.49, 36.58], [3.86, 14.7, 36.29], [0.55, 16.49, 33.69], [2.13, 14.69, 33.33], [4.36, 16.48, 31.36], [2.76, 14.72, 30.99], [0.44, 2.21, 54.84], [2.04, 0.42, 54.52], [4.29, 2.21, 52.5], [2.69, 0.43, 52.2], [1.62, 2.2, 49.48], [0.01, 0.42, 49.18], [2.25, 2.21, 47.11], [3.86, 0.42, 46.82], [0.53, 2.24, 44.21], [2.14, 0.45, 43.91], [4.37, 2.24, 41.85], [2.77, 0.45, 41.55], [1.62, 2.2, 38.94], [0.01, 0.42, 38.65], [2.25, 2.21, 36.58], [3.86, 0.42, 36.29], [0.52, 2.21, 33.6], [2.13, 0.43, 33.31], [4.36, 2.2, 31.23], [2.76, 0.4, 30.96]], "largest_force_eV_per_A": 0.017}, "run_times": ["structure search with the learned potential PET-MAD and D3 (154 atoms): 393 s on 16 vCPUs (AMD EPYC).", "r²SCAN+rVV10 potentials and edges of a bulk crystal in our DFT code, 2 runs (3 to 8 atoms): 4 to 6 s each on 16 vCPUs (AMD EPYC, Intel Xeon).", "HSE06 band edges of a bulk crystal in our DFT code, 2 runs (3 to 8 atoms): 6 to 7 s each on 16 vCPUs (AMD EPYC).", "r²SCAN+rVV10 relaxation of a slab in our DFT code, 3 runs (54 to 154 atoms): 80 to 374 s each on 16 vCPUs (AMD EPYC).", "r²SCAN+rVV10 single point of a slab in our DFT code, 3 runs (54 to 154 atoms): 56 to 343 s each on 16 vCPUs (AMD EPYC)."]}